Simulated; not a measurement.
{"series": "Selective deposition: AlMe₂(OiPr) [isopropoxodimethylaluminium] on a layer of SiMe₂(NMe₂)₂ [bis(dimethylamino)dimethylsilane] on each surface", "what_changes": "the surface", "about": "These values are gathered from the members' own records, and the series may have further members that aren't given here. A pair of members is compared in the methods that have both. The methods disagree on it if two put it in opposite orders, each by more than any stated margin, and it's otherwise too close to tell if one is within that margin. Signs are counted likewise. A percentage is null where the mean size is within the margin. Agreement between methods doesn't show that they're right.", "quantities": [{"quantity": "the whole precursor's adsorption energy on the full layer, in eV", "methods_and_checks": ["Plane-wave PAW DFT on slabs in the DFT code. Learned potentials proposed the structures, r²SCAN+rVV10 converged them, and any other method is a single point on those. Energies have no zero-point terms. Each member has the fastest of its searched reactions, by transition-state theory at 250 °C and 10 Pa, so the sort can change along the series. A product can fall back until its by-product leaves, or until a further step uses it up, which is assumed to take a second. An H atom that splits off an arriving molecule on a metal is assumed not to return. The layer is one packing in a small periodic cell, on an ideal slab, and a missing molecule repeats in every cell. A real layer has a range of gaps, and boundaries and dirt, and can spread aside to make room. A co-reactant can also change it, as by hydrolysing a silane's remaining ligands. So these numbers don't say whether a real film grows. No barrier in a layer has been checked against a measurement. Forty cases on layers were searched again, from another seed and with twice the effort. In r²SCAN+rVV10, 76 bound states moved by 0.06 eV on average (5% of the binding), and three were lower by 0.2 to 0.9 eV. 126 reactions' tops moved by 0.15 eV (13% of their mean distance from the gas's level): 12 were lower by 0.2 to 1.3 eV, and 14 higher by 0.2 to 1.0. So the fastest rate at 250 °C moved over a hundredfold on 17 of 75 faces. Both searches share their potentials and their rules for sites, and can miss the same path. These are calculated steps on ideal slabs, and no forecast of whether or where a film grows, even where the methods agree. A rule that we built on such steps called 22 of 50 published cases of selective deposition rightly (44%), where always saying “no selectivity” gets 25."], "members": [{"member": "amorphous Al₂O₃ with 7.2 OH per nm²", "r²SCAN+rVV10": -1.96, "rev-vdW-DF2": -1.68, "optB88-vdW": -1.98, "HSE06-D3(BJ)": -1.92, "ωB97M-V": -1.97}, {"member": "amorphous SiO₂ with 4.1 OH per nm²", "r²SCAN+rVV10": -1.44, "rev-vdW-DF2": -1.24, "optB88-vdW": -1.46, "HSE06-D3(BJ)": -1.37, "ωB97M-V": -1.46}, {"member": "bare Ru(0001)", "r²SCAN+rVV10": -1.27, "rev-vdW-DF2": -1.04, "optB88-vdW": -1.27}, {"member": "bare W(110)", "r²SCAN+rVV10": -0.64, "rev-vdW-DF2": -0.51, "optB88-vdW": -0.69}], "agreement": {"margin": 0.1, "all methods": {"on_each_member's_sign": {"agree": 4, "disagree": 0}, "on_each_pair's_order": {"agree": 6, "disagree": 0}}, "rev-vdW-DF2 against r²SCAN+rVV10": {"on_each_member's_sign": {"agree": 4, "disagree": 0}, "on_each_pair's_order": {"agree": 6, "disagree": 0}, "mean_difference": 0.21, "mean_absolute_difference_as_percent_of_the_mean_size": 15.8, "mean_absolute_difference_in_changes_between_members_as_percent_of_their_mean_size": 11.6}, "optB88-vdW against r²SCAN+rVV10": {"on_each_member's_sign": {"agree": 4, "disagree": 0}, "on_each_pair's_order": {"agree": 6, "disagree": 0}, "mean_difference": -0.0225, "mean_absolute_difference_as_percent_of_the_mean_size": 1.7, "mean_absolute_difference_in_changes_between_members_as_percent_of_their_mean_size": 3.6}, "HSE06-D3(BJ) against r²SCAN+rVV10": {"on_each_member's_sign": {"agree": 2, "disagree": 0}, "on_each_pair's_order": {"agree": 1, "disagree": 0}, "mean_difference": 0.055, "mean_absolute_difference_as_percent_of_the_mean_size": 3.2, "mean_absolute_difference_in_changes_between_members_as_percent_of_their_mean_size": 5.8}, "ωB97M-V against r²SCAN+rVV10": {"on_each_member's_sign": {"agree": 2, "disagree": 0}, "on_each_pair's_order": {"agree": 1, "disagree": 0}, "mean_difference": -0.015, "mean_absolute_difference_as_percent_of_the_mean_size": 0.9, "mean_absolute_difference_in_changes_between_members_as_percent_of_their_mean_size": 1.9}}}, {"quantity": "the energy of the fastest reaction's top on the full layer, from the reactants, in eV", "methods_and_checks": ["Plane-wave PAW DFT on slabs in the DFT code. Learned potentials proposed the structures, r²SCAN+rVV10 converged them, and any other method is a single point on those. Energies have no zero-point terms. Each member has the fastest of its searched reactions, by transition-state theory at 250 °C and 10 Pa, so the sort can change along the series. A product can fall back until its by-product leaves, or until a further step uses it up, which is assumed to take a second. An H atom that splits off an arriving molecule on a metal is assumed not to return. The layer is one packing in a small periodic cell, on an ideal slab, and a missing molecule repeats in every cell. A real layer has a range of gaps, and boundaries and dirt, and can spread aside to make room. A co-reactant can also change it, as by hydrolysing a silane's remaining ligands. So these numbers don't say whether a real film grows. No barrier in a layer has been checked against a measurement. Forty cases on layers were searched again, from another seed and with twice the effort. In r²SCAN+rVV10, 76 bound states moved by 0.06 eV on average (5% of the binding), and three were lower by 0.2 to 0.9 eV. 126 reactions' tops moved by 0.15 eV (13% of their mean distance from the gas's level): 12 were lower by 0.2 to 1.3 eV, and 14 higher by 0.2 to 1.0. So the fastest rate at 250 °C moved over a hundredfold on 17 of 75 faces. Both searches share their potentials and their rules for sites, and can miss the same path. These are calculated steps on ideal slabs, and no forecast of whether or where a film grows, even where the methods agree. A rule that we built on such steps called 22 of 50 published cases of selective deposition rightly (44%), where always saying “no selectivity” gets 25."], "members": [{"member": "amorphous Al₂O₃ with 7.2 OH per nm²", "note": "O–H* + AlMe₂(OiPr) → O–AlMe(OiPr)* + CH₄.", "r²SCAN+rVV10": -0.99, "rev-vdW-DF2": -0.71, "optB88-vdW": -0.98, "HSE06-D3(BJ)": -0.89, "ωB97M-V": -0.95}, {"member": "amorphous SiO₂ with 4.1 OH per nm²", "note": "O–H* + AlMe₂(OiPr) → O–AlMe₂* + iPrOH. Its top is a constrained structure, and no saddle.", "r²SCAN+rVV10": -0.77, "rev-vdW-DF2": -0.57, "optB88-vdW": -0.86, "HSE06-D3(BJ)": -0.74, "ωB97M-V": -0.89}, {"member": "bare Ru(0001)", "note": "AlMe₂(OiPr) → AlMe(OiPr)* + Me*. Its top is a constrained structure, and no saddle. Somewhere on its path inhibitors have moved across the face, with no barrier calculated for that.", "r²SCAN+rVV10": -0.59, "rev-vdW-DF2": -0.28, "optB88-vdW": -0.48}, {"member": "bare W(110)", "note": "AlMe₂(OiPr) → AlC₄H₁₀O* + CH₃*. Its top is a constrained structure, and no saddle.", "r²SCAN+rVV10": 0.07, "rev-vdW-DF2": 0.31, "optB88-vdW": 0.12}], "agreement": {"margin": 0.1, "all methods": {"on_each_member's_sign": {"agree": 3, "disagree": 0, "too_close_to_tell": 1}, "on_each_pair's_order": {"agree": 5, "disagree": 0, "too_close_to_tell": 1}}, "rev-vdW-DF2 against r²SCAN+rVV10": {"on_each_member's_sign": {"agree": 3, "disagree": 0, "too_close_to_tell": 1}, "on_each_pair's_order": {"agree": 6, "disagree": 0}, "mean_difference": 0.258, "mean_absolute_difference_as_percent_of_the_mean_size": 42.6, "mean_absolute_difference_in_changes_between_members_as_percent_of_their_mean_size": 11.0}, "optB88-vdW against r²SCAN+rVV10": {"on_each_member's_sign": {"agree": 3, "disagree": 0, "too_close_to_tell": 1}, "on_each_pair's_order": {"agree": 6, "disagree": 0}, "mean_difference": 0.02, "mean_absolute_difference_as_percent_of_the_mean_size": 10.7, "mean_absolute_difference_in_changes_between_members_as_percent_of_their_mean_size": 19.0}, "HSE06-D3(BJ) against r²SCAN+rVV10": {"on_each_member's_sign": {"agree": 2, "disagree": 0}, "on_each_pair's_order": {"agree": 1, "disagree": 0}, "mean_difference": 0.065, "mean_absolute_difference_as_percent_of_the_mean_size": 7.4, "mean_absolute_difference_in_changes_between_members_as_percent_of_their_mean_size": 31.8}, "ωB97M-V against r²SCAN+rVV10": {"on_each_member's_sign": {"agree": 2, "disagree": 0}, "on_each_pair's_order": {"agree": 0, "disagree": 0, "too_close_to_tell": 1}, "mean_difference": -0.04, "mean_absolute_difference_as_percent_of_the_mean_size": 9.1, "mean_absolute_difference_in_changes_between_members_as_percent_of_their_mean_size": 72.7}}}, {"quantity": "the whole precursor's adsorption energy on the layer with one molecule missing, in eV", "methods_and_checks": ["Plane-wave PAW DFT on slabs in the DFT code. Learned potentials proposed the structures, r²SCAN+rVV10 converged them, and any other method is a single point on those. Energies have no zero-point terms. Each member has the fastest of its searched reactions, by transition-state theory at 250 °C and 10 Pa, so the sort can change along the series. A product can fall back until its by-product leaves, or until a further step uses it up, which is assumed to take a second. An H atom that splits off an arriving molecule on a metal is assumed not to return. The layer is one packing in a small periodic cell, on an ideal slab, and a missing molecule repeats in every cell. A real layer has a range of gaps, and boundaries and dirt, and can spread aside to make room. A co-reactant can also change it, as by hydrolysing a silane's remaining ligands. So these numbers don't say whether a real film grows. No barrier in a layer has been checked against a measurement. Forty cases on layers were searched again, from another seed and with twice the effort. In r²SCAN+rVV10, 76 bound states moved by 0.06 eV on average (5% of the binding), and three were lower by 0.2 to 0.9 eV. 126 reactions' tops moved by 0.15 eV (13% of their mean distance from the gas's level): 12 were lower by 0.2 to 1.3 eV, and 14 higher by 0.2 to 1.0. So the fastest rate at 250 °C moved over a hundredfold on 17 of 75 faces. Both searches share their potentials and their rules for sites, and can miss the same path. These are calculated steps on ideal slabs, and no forecast of whether or where a film grows, even where the methods agree. A rule that we built on such steps called 22 of 50 published cases of selective deposition rightly (44%), where always saying “no selectivity” gets 25."], "members": [{"member": "amorphous Al₂O₃ with 7.2 OH per nm²", "r²SCAN+rVV10": -2.52, "rev-vdW-DF2": -2.2, "optB88-vdW": -2.53, "HSE06-D3(BJ)": -2.54, "ωB97M-V": -2.57}, {"member": "amorphous SiO₂ with 4.1 OH per nm²", "r²SCAN+rVV10": -1.62, "rev-vdW-DF2": -1.41, "optB88-vdW": -1.69, "HSE06-D3(BJ)": -1.6, "ωB97M-V": -1.59}, {"member": "bare Ru(0001)", "r²SCAN+rVV10": -2.37, "rev-vdW-DF2": -1.94, "optB88-vdW": -2.04}, {"member": "bare W(110)", "r²SCAN+rVV10": -2.74, "rev-vdW-DF2": -2.33, "optB88-vdW": -2.4}], "agreement": {"margin": 0.1, "all methods": {"on_each_member's_sign": {"agree": 4, "disagree": 0}, "on_each_pair's_order": {"agree": 5, "disagree": 1}}, "rev-vdW-DF2 against r²SCAN+rVV10": {"on_each_member's_sign": {"agree": 4, "disagree": 0}, "on_each_pair's_order": {"agree": 6, "disagree": 0}, "mean_difference": 0.343, "mean_absolute_difference_as_percent_of_the_mean_size": 14.8, "mean_absolute_difference_in_changes_between_members_as_percent_of_their_mean_size": 21.4}, "optB88-vdW against r²SCAN+rVV10": {"on_each_member's_sign": {"agree": 4, "disagree": 0}, "on_each_pair's_order": {"agree": 5, "disagree": 1}, "mean_difference": 0.148, "mean_absolute_difference_as_percent_of_the_mean_size": 8.1, "mean_absolute_difference_in_changes_between_members_as_percent_of_their_mean_size": 44.7}, "HSE06-D3(BJ) against r²SCAN+rVV10": {"on_each_member's_sign": {"agree": 2, "disagree": 0}, "on_each_pair's_order": {"agree": 1, "disagree": 0}, "mean_difference": 0.0, "mean_absolute_difference_as_percent_of_the_mean_size": 1.0, "mean_absolute_difference_in_changes_between_members_as_percent_of_their_mean_size": 4.4}, "ωB97M-V against r²SCAN+rVV10": {"on_each_member's_sign": {"agree": 2, "disagree": 0}, "on_each_pair's_order": {"agree": 1, "disagree": 0}, "mean_difference": -0.01, "mean_absolute_difference_as_percent_of_the_mean_size": 1.9, "mean_absolute_difference_in_changes_between_members_as_percent_of_their_mean_size": 8.9}}}, {"quantity": "the energy of the fastest reaction's top on the layer with one molecule missing, from the reactants, in eV", "methods_and_checks": ["Plane-wave PAW DFT on slabs in the DFT code. Learned potentials proposed the structures, r²SCAN+rVV10 converged them, and any other method is a single point on those. Energies have no zero-point terms. Each member has the fastest of its searched reactions, by transition-state theory at 250 °C and 10 Pa, so the sort can change along the series. A product can fall back until its by-product leaves, or until a further step uses it up, which is assumed to take a second. An H atom that splits off an arriving molecule on a metal is assumed not to return. The layer is one packing in a small periodic cell, on an ideal slab, and a missing molecule repeats in every cell. A real layer has a range of gaps, and boundaries and dirt, and can spread aside to make room. A co-reactant can also change it, as by hydrolysing a silane's remaining ligands. So these numbers don't say whether a real film grows. No barrier in a layer has been checked against a measurement. Forty cases on layers were searched again, from another seed and with twice the effort. In r²SCAN+rVV10, 76 bound states moved by 0.06 eV on average (5% of the binding), and three were lower by 0.2 to 0.9 eV. 126 reactions' tops moved by 0.15 eV (13% of their mean distance from the gas's level): 12 were lower by 0.2 to 1.3 eV, and 14 higher by 0.2 to 1.0. So the fastest rate at 250 °C moved over a hundredfold on 17 of 75 faces. Both searches share their potentials and their rules for sites, and can miss the same path. These are calculated steps on ideal slabs, and no forecast of whether or where a film grows, even where the methods agree. A rule that we built on such steps called 22 of 50 published cases of selective deposition rightly (44%), where always saying “no selectivity” gets 25."], "members": [{"member": "amorphous Al₂O₃ with 7.2 OH per nm²", "note": "O–H* + AlMe₂(OiPr) → O–AlMe(OiPr)* + CH₄.", "r²SCAN+rVV10": -1.93, "rev-vdW-DF2": -1.63, "optB88-vdW": -1.91, "HSE06-D3(BJ)": -1.91, "ωB97M-V": -1.83}, {"member": "amorphous SiO₂ with 4.1 OH per nm²", "note": "O–H* + AlMe₂(OiPr) → O–AlMe₂* + iPrOH.", "r²SCAN+rVV10": -0.8, "rev-vdW-DF2": -0.68, "optB88-vdW": -1.0, "HSE06-D3(BJ)": -0.89, "ωB97M-V": -0.84}, {"member": "bare Ru(0001)", "note": "AlMe₂(OiPr) → AlMe(OiPr)* + Me*. Its top is a constrained structure, and no saddle.", "r²SCAN+rVV10": -2.34, "rev-vdW-DF2": -1.92, "optB88-vdW": -1.9}, {"member": "bare W(110)", "note": "AlMe₂(OiPr) → its products* (Al–C parted). It's taken to have no barrier, which DFT didn't test."}], "agreement": {"margin": 0.1, "all methods": {"on_each_member's_sign": {"agree": 3, "disagree": 0}, "on_each_pair's_order": {"agree": 2, "disagree": 0, "too_close_to_tell": 1}}, "rev-vdW-DF2 against r²SCAN+rVV10": {"on_each_member's_sign": {"agree": 3, "disagree": 0}, "on_each_pair's_order": {"agree": 3, "disagree": 0}, "mean_difference": 0.28, "mean_absolute_difference_as_percent_of_the_mean_size": 16.6, "mean_absolute_difference_in_changes_between_members_as_percent_of_their_mean_size": 19.5}, "optB88-vdW against r²SCAN+rVV10": {"on_each_member's_sign": {"agree": 3, "disagree": 0}, "on_each_pair's_order": {"agree": 2, "disagree": 0, "too_close_to_tell": 1}, "mean_difference": 0.0867, "mean_absolute_difference_as_percent_of_the_mean_size": 13.0, "mean_absolute_difference_in_changes_between_members_as_percent_of_their_mean_size": 41.6}, "HSE06-D3(BJ) against r²SCAN+rVV10": {"on_each_member's_sign": {"agree": 2, "disagree": 0}, "on_each_pair's_order": {"agree": 1, "disagree": 0}, "mean_difference": -0.035, "mean_absolute_difference_as_percent_of_the_mean_size": 4.0, "mean_absolute_difference_in_changes_between_members_as_percent_of_their_mean_size": 9.7}, "ωB97M-V against r²SCAN+rVV10": {"on_each_member's_sign": {"agree": 2, "disagree": 0}, "on_each_pair's_order": {"agree": 1, "disagree": 0}, "mean_difference": 0.03, "mean_absolute_difference_as_percent_of_the_mean_size": 5.1, "mean_absolute_difference_in_changes_between_members_as_percent_of_their_mean_size": 12.4}}}]}